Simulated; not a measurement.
{"title": "Electromigration barriers: the divacancy in Ru2Si", "crystal": {"formula": "Ru2Si", "structure": "space group Pnma", "space group": "Pnma (62)", "r²SCAN conventional cell's edges in Å, and its angles": [5.265, 4.005, 7.392, 90.0, 90.0, 90.0]}, "method": "Plane-wave PAW DFT in our DFT code, in a periodic cell of 96 sites, at the perfect crystal's lattice at 0 K, with no spin–orbit coupling or zero-point energy. The learned potential PET-MAD proposed the starting structures, and gives none of the values. Structures and vibrations are r²SCAN's, without spin, with 0.25 eV of Gaussian smearing and k-points about 0.24 Å⁻¹ apart. Energies are single points on an interpolated mesh that is three times as fine, extrapolated from 0.15 eV of smearing to none, each with a search for lower electronic and magnetic states at 0.39 Å⁻¹. PBEsol and RPBE take those structures, scaled to their own volumes of the crystal. The smooth cutoff's middle is 450 eV in r²SCAN and 360 eV in the others. Each energy is corrected to zero pressure, by r²SCAN's stress and bulk modulus. The vibrations of form 2 were run separately, in 18 minutes on an H100, and aren't among its listed runs.", "lab_check": "This method missed its lab check. The main method differed from the measured values of 12 energies of vacancies' formation and migration by 12% on average; 5 elements' activation energies of self-diffusion by 3% on average; 5 elements' diffusion coefficients at high temperatures by a factor of 6.9 on average (all too low); 7 tracers' activation energies in compounds by 27% on average (5 too high); and 4 tracers' diffusion coefficients in compounds by a factor of 110 on average (all too low). Those are in Al, Co, Cu, Mo, MoSi2, Ni2Si, Ni3Al, NiAl, TiAl and W, and we found no firm value for Ru, Rh or Ir. Only the compounds' tracers were outside our limits. Compounds were taken as exactly stoichiometric, though a slight excess of one element can move their energies by more than these misses.", "our_tests": "In r²SCAN, in five or six crystals of high symmetry, cells of over twice the size moved 24 single defects' formation energies by 2% on average (0.13 eV at most), and 10 vacancies' barriers by 2% (0.08 eV). One of those cells' 9 searches for an interstitial missed its lowest form, by 0.2 eV. Denser k-points moved such energies by under 1% on average, and prefactors by up to threefold. A second search, on another potential, repeated 20 of 20 defects' barriers, and VASP's single points differed on 13 by under 1% on average (0.04 eV at most). A search can still miss a lower form or route. ", "about": "As this defect travels it carries 1 Ru atom the other way and 1 Si atom the other way. A migration barrier is the highest saddle of the lowest route found on which the defect advances without end, over the lowest form that has the same atoms, which needn't lie on that route. How much it carries depends on its number too, so the activation energy adds its formation energy, with atoms taken from or given to the bulk. That is an effective energy at 300 °C, with the chemical potentials that the bulk's single defects set at the exact composition. Rates are from classical harmonic transition-state theory, with the forms in equilibrium with each other, and are poor for barriers under about 0.15 eV. All methods use r²SCAN's vibrations of all the free atoms, in which any mode under 1.0 THz counts as that, but for a saddle's unstable one. Diffusion is that of a walk on the listed hops. A hop with no prefactor of its own takes that of r²SCAN's limiting one, and a form with no vibrations of its own takes the entropy of r²SCAN's lowest. The walk's count of parallel paths can be threefold off. The temperatures stand for a working chip, an accelerated test and the hottest step in making its wiring, at zero pressure. The current's force isn't calculated here. Lengths are in Å, volumes in Å³, charges in e and moments in μB. Bader charges are rough, and are left out where the program found their basins unstable. In r²SCAN the divacancy rests at 0 K as 2 × Ru vacancy and Ru on Si's site, which is 0.54 eV lower, and its barrier counts from there.", "search": {"about": "The potential tried hops of near atoms of either element into an empty site, and of two in a chain where one alone fell back. The defect had to stay within about 5 Å across, with at most three further misplaced atoms or empty sites. It sought no saddle over 7 eV. r²SCAN screened the likely hops by single points, and refined the lowest routes by climbing-image elastic bands.", "on the potential": {"forms": 214, "elastic bands": 729}, "in r²SCAN": {"single points": 52, "relaxations": 11, "elastic bands": 14}}, "effective formation energy of its lowest form, eV": {"r²SCAN": 3.43, "PBEsol": 3.73, "RPBE": 3.23, "spread": "0.49 eV, or 14% of their mean size"}, "binding energy of form 1 against its parts far apart (2 × Ru vacancy and Ru on Si's site), in eV, positive if bound": {"r²SCAN": 0.6, "PBEsol": 0.61, "RPBE": 0.54}, "supercell": [[0.0, -8.0107, 7.3918], [0.0, 8.0107, 7.3918], [-10.5297, 0.0, 7.3918]], "perfect crystal, in r²SCAN": {"Si": {"mean Bader charge": 0.75, "mean Bader volume": 9.7}, "Ru": {"mean Bader charge": -0.37, "mean Bader volume": 14.6}}, "forms, with energies over each method's lowest": [{"form": 1, "energy, eV": {"r²SCAN": 0.0, "PBEsol": 0.0, "RPBE": 0.0}, "in r²SCAN": {"parts": [{"part": "Ru vacancy", "site's multiplicity and symmetry": "4, .m.", "neighbours": {"Si": "1 at 2.00, 1 at 2.37, 1 at 2.41, 1 at 2.91", "Ru": "1 at 2.25, 2 at 2.57, 1 at 2.70, 1 at 2.73, 1 at 2.78, 1 at 2.84, 1 at 2.88"}, "neighbours in the perfect cell": {"Si": "2 at 2.44, 1 at 2.47, 1 at 2.50, 1 at 2.82", "Ru": "1 at 2.73, 3 at 2.76, 4 at 2.83"}, "neighbours' mean Bader charges": {"Si": 0.69, "Ru": -0.28}}, {"part": "Ru vacancy", "site's multiplicity and symmetry": "4, .m.", "neighbours": {"Si": "1 at 2.23, 1 at 2.31, 1 at 2.34, 1 at 3.02", "Ru": "1 at 2.24, 1 at 2.50, 1 at 2.52, 1 at 2.62, 1 at 2.67, 1 at 2.69, 1 at 2.75, 1 at 2.98"}, "neighbours in the perfect cell": {"Si": "2 at 2.44, 1 at 2.47, 1 at 2.50, 1 at 2.82", "Ru": "1 at 2.73, 3 at 2.76, 4 at 2.83"}, "neighbours' mean Bader charges": {"Si": 0.7, "Ru": -0.28}}, {"part": "Ru on Si's site", "neighbours": {"Ru": "1 at 2.51, 1 at 2.52, 1 at 2.54, 1 at 2.57, 1 at 2.62, 1 at 2.63, 1 at 2.73, 1 at 2.86, 1 at 2.95"}, "Bader charge": 0.09, "Bader volume": 15.4}], "the parts' distances from each other, from an antisite's lattice site": [2.83, 2.44, 2.47], "structure": {"elements, in order": "Si31Ru63", "positions": [[-1.5158, -2.9016, 10.4381], [-3.6662, -3.0323, 8.1956], [-1.5925, -1.0161, 13.8735], [-1.1843, 0.9502, 10.4168], [-4.2462, 3.0597, 11.8205], [-3.6405, 1.0387, 8.0619], [-1.5867, -4.9652, 6.6833], [-1.0232, 0.9888, 2.9729], [-4.1192, -4.972, 11.7743], [-3.664, 0.9628, 15.4725], [-1.5792, 2.931, 6.7133], [-1.0392, 4.9988, 10.3544], [-4.2112, -0.9848, 4.4262], [-3.6779, 5.0299, 8.0917], [-1.6167, -1.021, 6.7089], [-6.2615, 5.0047, 10.3574], [-9.2822, -0.9939, 19.2709], [-9.0132, -3.0495, 15.5285], [-6.7907, -1.0119, 6.6814], [-6.3216, 1.0076, 10.3658], [-9.4813, 3.0077, 11.7703], [-9.023, 0.9951, 8.1383], [-6.8298, 3.0248, 14.0803], [-6.2918, 1.0152, 17.7706], [-9.5236, -5.0023, 11.7776], [-9.0005, 1.0539, 15.4992], [-6.84, -5.0238, 14.0747], [-6.407, -2.9965, 10.338], [-9.416, -1.0065, 11.911], [-9.027, 5.0118, 15.5165], [-6.828, -0.975, 14.0765], [-5.1798, -0.9954, 9.4815], [-0.1082, 5.1251, 5.1175], [-2.6037, -1.059, 9.1963], [-2.7662, -2.9932, 13.0698], [-3.9865, -1.101, 11.7025], [-0.9126, -2.9838, 7.9665], [-4.38, -1.0324, 14.2399], [-5.1958, 3.0353, 9.491], [-0.0799, 0.9331, 12.5903], [-2.5666, 3.0561, 8.9528], [-2.7406, 0.8981, 13.0862], [-3.6105, 1.0903, 10.5403], [-1.7757, 3.0003, 11.5932], [-0.9192, 0.9307, 7.9658], [-4.3555, 2.9636, 14.2914], [-5.1852, -4.9638, 9.5649], [-0.0641, 0.9758, 5.2921], [-2.5625, -5.0036, 9.0011], [-2.6941, 0.9784, 5.8088], [-3.4912, -7.003, 10.5872], [-1.7078, 2.9969, 4.2175], [-0.9482, -6.9978, 7.8286], [-4.3755, 3.035, 6.8773], [-5.1731, -0.9965, 16.8956], [-0.095, -2.9897, 5.3022], [-2.5342, 6.9999, 8.9285], [-2.7236, -2.9893, 5.8459], [-3.5045, 5.0267, 10.6096], [-1.7567, -1.0096, 4.1728], [-0.9381, 5.0102, 7.769], [-4.3231, -1.0, 6.9665], [-10.5155, -1.0608, 17.1957], [-5.3427, 5.0347, 12.6811], [-7.8446, -0.9987, 16.362], [-7.9788, 5.0261, 13.2244], [-8.675, -3.0276, 17.9745], [-6.9287, 7.012, 11.5735], [-6.1464, -3.0039, 15.2463], [-9.7057, 7.0158, 14.3052], [-10.4736, -5.0078, 16.9078], [-5.3062, 0.9586, 12.6403], [-7.83, 2.9707, 8.9549], [-7.9556, 1.0071, 13.2393], [-8.7673, 0.9712, 10.6304], [-6.9951, 2.9981, 11.5829], [-6.0936, 0.9898, 7.8955], [-9.6905, 3.0433, 14.2289], [-10.4807, 3.0094, 16.8946], [-5.3188, 1.0175, 5.2694], [-7.8397, 3.0465, 16.3486], [-7.9589, -7.0362, 13.2325], [-8.7305, 1.0238, 17.9644], [-7.068, -5.0202, 11.5896], [-6.1193, 1.0401, 15.3189], [-9.674, -5.0514, 14.2445], [-10.4496, -1.003, 9.5256], [-5.3403, -3.0595, 12.5962], [-7.8343, -1.0107, 8.9387], [-7.9895, -3.0042, 13.2353], [-8.8187, -2.9797, 10.6261], [-6.9336, -1.0022, 11.5738], [-6.0786, -3.006, 7.8959], [-9.6868, -1.0016, 14.3999]]}}}, {"form": 2, "energy, eV": {"r²SCAN": 0.03, "PBEsol": 0.02, "RPBE": 0.02}, "in r²SCAN": {"parts": [{"part": "Ru vacancy", "site's multiplicity and symmetry": "4, .m."}, {"part": "Ru vacancy", "site's multiplicity and symmetry": "4, .m."}, "Ru on Si's site"], "the parts' distances from each other, from an antisite's lattice site": [2.83, 2.5, 4.44], "its vibrations' entropy over form 1's, with thermal expansion, in k": -0.5, "its share of these defects at 300 °C": 0.24}}, {"form": 3, "energy, eV": {"r²SCAN": 0.4, "PBEsol": 0.46, "RPBE": 0.38}, "in r²SCAN": {"parts": [{"part": "Ru vacancy", "site's multiplicity and symmetry": "4, .m."}, {"part": "Ru vacancy", "site's multiplicity and symmetry": "4, .m."}, "Ru on Si's site"], "the parts' distances from each other, from an antisite's lattice site": [3.79, 2.5, 2.47]}}, {"form": 4, "energy, eV": {"r²SCAN": 0.52, "PBEsol": 0.51, "RPBE": 0.44}, "in r²SCAN": {"parts": [{"part": "Ru vacancy", "site's multiplicity and symmetry": "4, .m."}, {"part": "Ru vacancy", "site's multiplicity and symmetry": "4, .m."}, "Ru on Si's site"], "the parts' distances from each other, from an antisite's lattice site": [2.76, 2.45, 2.5]}}, {"form": 5, "energy, eV": {"r²SCAN": 0.54, "PBEsol": 0.62, "RPBE": 0.47}, "in r²SCAN": {"parts": ["Si vacancy", {"part": "Ru vacancy", "site's multiplicity and symmetry": "4, .m."}], "the parts' distances from each other": [2.47]}}, {"form": 6, "energy, eV": {"r²SCAN": 0.6, "PBEsol": 0.57, "RPBE": 0.52}, "in r²SCAN": {"parts": [{"part": "Ru vacancy", "site's multiplicity and symmetry": "4, .m."}, {"part": "Ru vacancy", "site's multiplicity and symmetry": "4, .m."}, "Ru on Si's site"], "the parts' distances from each other, from an antisite's lattice site": [2.83, 2.49, 2.44]}}, {"form": 7, "energy, eV": {"r²SCAN": 0.76, "PBEsol": 0.78, "RPBE": 0.65}, "in r²SCAN": {"parts": ["Si vacancy", {"part": "Ru vacancy", "site's multiplicity and symmetry": "4, .m."}], "the parts' distances from each other": [2.49]}}, {"form": 8, "energy, eV": {"r²SCAN": 0.77, "PBEsol": 0.78, "RPBE": 0.65}, "in r²SCAN": {"parts": ["Si vacancy", {"part": "Ru vacancy", "site's multiplicity and symmetry": "4, .m."}], "the parts' distances from each other": [2.5]}}, {"form": 9, "energy, eV": {"r²SCAN": 0.87, "PBEsol": 0.9, "RPBE": 0.75}, "in r²SCAN": {"parts": ["Si vacancy", {"part": "Ru vacancy", "site's multiplicity and symmetry": "4, .m."}], "the parts' distances from each other": [2.45]}}], "hops, with energies likewise": [{"hop": 1, "from form": 1, "to form": 6, "moves": ["Ru goes 2.51 Å along about ⟨102⟩, from Ru's site to Si's site", "Ru goes 2.32 Å along about ⟨100⟩, from Si's site to Ru's site"], "saddle, eV": {"r²SCAN": 1.24, "PBEsol": 1.27, "RPBE": 1.11}}, {"hop": 2, "from form": 8, "to form": 4, "moves": ["Ru goes 2.1 Å, from Ru's site to Si's site"], "saddle, eV": {"r²SCAN": 1.45, "PBEsol": 1.45, "RPBE": 1.27}}, {"hop": 3, "from form": 9, "to form": 4, "moves": ["Ru goes 2.01 Å along about ⟨001⟩, from Ru's site to Si's site"], "saddle, eV": {"r²SCAN": 1.47, "PBEsol": 1.48, "RPBE": 1.28}}, {"hop": 4, "from form": 8, "to form": 3, "moves": ["Ru goes 2.53 Å, from Ru's site to Si's site"], "saddle, eV": {"r²SCAN": 1.56, "PBEsol": 1.61, "RPBE": 1.39}}, {"hop": 5, "from form": 7, "to form": 6, "moves": ["Ru goes 2.22 Å, from Ru's site to Si's site"], "saddle, eV": {"r²SCAN": 1.57, "PBEsol": 1.52, "RPBE": 1.37}}, {"hop": 6, "from form": 9, "to form": 1, "moves": ["Ru goes 2.59 Å, from Ru's site to Ru's site", "Ru goes 2.12 Å along about ⟨100⟩, from Ru's site to Si's site"], "saddle, eV": {"r²SCAN": 1.6, "PBEsol": 1.84, "RPBE": 1.48}}, {"hop": 7, "from form": 5, "to form": 1, "moves": ["Ru goes 2.14 Å, from Ru's site to Si's site"], "saddle, eV": {"r²SCAN": 1.72, "PBEsol": 1.8, "RPBE": 1.58}}, {"hop": 8, "from form": 5, "to form": 3, "moves": ["Ru goes 2.14 Å along about ⟨001⟩, from Ru's site to Si's site"], "saddle, eV": {"r²SCAN": 1.81, "PBEsol": 1.86, "RPBE": 1.63}}, {"hop": 9, "from form": 1, "to form": 5, "moves": ["Si goes 3.38 Å along about ⟨-221⟩, from Si's site to Si's site", "Ru goes 2.39 Å along about ⟨100⟩, from Si's site to Ru's site"], "saddle, eV": {"r²SCAN": 2.09, "PBEsol": 2.04, "RPBE": 1.87}, "r²SCAN Vineyard prefactor from form 1, THz": 390.0}, {"hop": 10, "from form": 1, "to form": 1, "moves": ["Si goes 3.94 Å along about ⟨010⟩, from Si's site to Si's site", "Ru goes 2.28 Å along about ⟨100⟩, from Si's site to Ru's site", "Ru goes 2.28 Å along about ⟨100⟩, from Ru's site to Si's site"], "saddle, eV": {"r²SCAN": 2.1, "PBEsol": 2.01, "RPBE": 1.87}, "r²SCAN Vineyard prefactor from form 1, THz": 370.0}, {"hop": 11, "from form": 5, "to form": 8, "moves": ["Si goes 3.06 Å, from Si's site to Si's site"], "saddle, eV": {"r²SCAN": 2.18, "PBEsol": 2.09, "RPBE": 1.92}, "r²SCAN Vineyard prefactor from form 1, THz": 450.0}], "directions": {"along a": {"the hops in one period of r²SCAN's route, each in some orientation and sense": [11, 4, 8, 11, 4, 8], "limiting hop": {"r²SCAN": 11, "PBEsol": 11, "RPBE": 11}, "migration barrier, eV": {"r²SCAN": 2.18, "PBEsol": 2.09, "RPBE": 1.92, "spread": "0.26 eV, or 12% of their mean size"}, "form 1 isn't on this route, whose barrier from its own lowest form is, in eV": {"r²SCAN": 1.78, "PBEsol": 1.63, "RPBE": 1.54}, "each method's limiting saddle over the plain divacancy, eV": {"r²SCAN": 1.64, "PBEsol": 1.48, "RPBE": 1.45}, "activation energy, with its formation, eV": {"r²SCAN": 5.61, "PBEsol": 5.82, "RPBE": 5.16, "spread": "0.66 eV, or 12% of their mean size"}, "r²SCAN migration volume": 0.4, "rates": {"r²SCAN unstable mode, i THz": 3.9, "r²SCAN Vineyard prefactor from form 1, in the fixed cell, THz": 450.0, "prefactor with thermal expansion, as used, THz": 570.0, "log10 of the passages over one such saddle each way, per second, over the number of defects in the lowest form": {"100 °C": {"r²SCAN": -14.7, "PBEsol": -13.5, "RPBE": -11.2, "spread": 3.5}, "300 °C": {"r²SCAN": -4.4, "PBEsol": -3.7, "RPBE": -2.2, "spread": 2.2}, "400 °C": {"r²SCAN": -1.6, "PBEsol": -0.9, "RPBE": 0.3, "spread": 1.9}}}, "log10 of the defect's own diffusion coefficient at 300 °C, in cm²/s": {"r²SCAN": -20.0, "PBEsol": -19.3, "RPBE": -17.8}, "limiting saddle, in r²SCAN": {"moving atoms": [{"element": "Si", "off the straight line": 0.65, "neighbours": {"Ru": "2 at 2.34, 1 at 2.67, 2 at 2.83, 2 at 2.88"}, "Bader charge": 0.53, "Bader volume": 14.3}], "structure": {"elements, in order": "Si31Ru63", "positions": [[-4.0703, -1.0177, 11.8562], [-2.9335, -3.0041, 9.7501], [-1.5642, -1.0085, 14.0429], [-1.1019, 1.0018, 10.3196], [-4.2169, 3.0175, 11.8238], [-3.734, 1.0673, 8.0723], [-1.5966, -4.9623, 6.6582], [-1.1018, 1.0008, 2.9279], [-4.0701, -4.9904, 11.8561], [-3.7341, 0.9353, 15.4641], [-1.5644, 3.0111, 6.6512], [-1.0276, 5.0067, 10.365], [-4.2169, -1.0147, 4.4317], [-3.6532, 5.0066, 8.0942], [-1.5969, -1.0459, 6.6584], [-6.3554, 5.0067, 10.2702], [-9.4941, -1.03, 19.156], [-9.0859, -3.004, 15.5529], [-6.8264, -1.0027, 6.6551], [-6.2406, 0.9632, 10.4194], [-9.4938, 3.0327, 11.7647], [-8.9325, 0.9972, 8.1083], [-6.8264, 3.0053, 14.047], [-6.2406, 1.0395, 17.8111], [-9.5018, -5.0224, 11.804], [-8.9328, 1.0054, 15.5001], [-6.8334, -5.0676, 14.0816], [-6.534, -3.0037, 10.2941], [-9.5023, -0.9857, 11.8038], [-8.9516, 5.0068, 15.5222], [-6.8334, -0.9403, 14.0816], [-5.1113, -1.2038, 9.6139], [-0.1144, 5.0069, 5.2522], [-2.5094, -0.8516, 8.9446], [-2.7257, -3.0041, 13.168], [-1.6681, -1.1036, 11.5024], [-0.9636, -3.0041, 7.9499], [-4.4039, -1.029, 14.2659], [-5.1816, 3.0177, 9.5146], [-0.0671, 0.9617, 12.6135], [-2.5446, 3.0077, 8.9462], [-2.6819, 0.9746, 13.2007], [-3.5409, 0.9977, 10.5977], [-1.7511, 2.9873, 11.5652], [-0.8318, 0.9966, 7.8311], [-4.3226, 3.0814, 14.3958], [-5.111, -4.8033, 9.6141], [-0.0672, 1.041, 5.2218], [-2.5091, -5.1567, 8.9445], [-2.6819, 1.0282, 5.8089], [-3.5409, -7.0056, 10.5974], [-1.6679, 3.1063, 4.1105], [-0.8316, -7.0047, 7.8312], [-4.4038, 3.0316, 6.8742], [-5.1816, -1.0151, 16.9064], [-0.1162, -3.0041, 5.3051], [-2.5446, 7.0057, 8.9462], [-2.7862, -3.0041, 5.8146], [-3.4789, 5.0066, 10.6111], [-1.751, -0.9846, 4.1734], [-0.871, 5.0067, 7.834], [-4.3226, -1.0786, 7.0038], [-10.4626, -1.0047, 16.8987], [-5.3664, 5.0068, 12.6277], [-7.8233, -1.0152, 16.3339], [-7.9664, 5.0067, 13.2224], [-8.7608, -3.0041, 17.9872], [-7.0119, 7.0034, 11.5539], [-6.112, -3.004, 15.1743], [-9.625, 7.0021, 14.2874], [-10.4625, -5.0033, 16.8989], [-5.3171, 1.0505, 12.7142], [-7.8233, 3.0178, 8.9421], [-7.9636, 1.0293, 13.2128], [-8.7274, 1.0073, 10.5848], [-7.0118, 3.01, 11.554], [-6.1402, 0.9406, 7.9542], [-9.6251, 3.0114, 14.2875], [-10.4441, 2.9836, 16.8922], [-5.317, 0.9524, 5.3223], [-7.797, 3.0346, 16.3671], [-7.9636, -7.0372, 13.2127], [-8.7273, 0.9954, 17.9765], [-7.0598, -5.0277, 11.612], [-6.1403, 1.0621, 15.3461], [-9.6642, -5.019, 14.2627], [-10.4441, -0.981, 9.5002], [-5.3174, -3.0042, 12.4551], [-7.797, -1.032, 8.9753], [-7.9746, -3.004, 13.25], [-8.8759, -3.0041, 10.6282], [-7.0601, -0.9801, 11.6123], [-6.0627, -3.004, 7.7957], [-9.6643, -0.989, 14.2625]]}}}, "along b": {"the hops in one period of r²SCAN's route, each in some orientation and sense": [9, 9, 7, 7], "limiting hop": {"r²SCAN": 9, "PBEsol": 10, "RPBE": 9}, "migration barrier, eV": {"r²SCAN": 2.09, "PBEsol": 2.01, "RPBE": 1.87, "spread": "0.22 eV, or 11% of their mean size"}, "each method's limiting saddle over the plain divacancy, eV": {"r²SCAN": 1.55, "PBEsol": 1.39, "RPBE": 1.4}, "activation energy, with its formation, eV": {"r²SCAN": 5.52, "PBEsol": 5.73, "RPBE": 5.1, "spread": "0.63 eV, or 12% of their mean size"}, "r²SCAN migration volume": -0.4, "rates": {"r²SCAN unstable mode, i THz": 2.6, "r²SCAN Vineyard prefactor from form 1, in the fixed cell, THz": 390.0, "prefactor with thermal expansion, as used, THz": 310.0, "prefactor in a method with another limiting hop or lowest form, from r²SCAN's vibrations of those, with thermal expansion, as used, THz": {"PBEsol": 190.0}, "log10 of the passages over one such saddle each way, per second, over the number of defects in the lowest form": {"100 °C": {"r²SCAN": -13.8, "PBEsol": -12.8, "RPBE": -10.8, "spread": 3.0}, "300 °C": {"r²SCAN": -3.9, "PBEsol": -3.4, "RPBE": -2.0, "spread": 1.9}, "400 °C": {"r²SCAN": -1.2, "PBEsol": -0.7, "RPBE": 0.5, "spread": 1.7}}}, "log10 of the defect's own diffusion coefficient at 300 °C, in cm²/s": {"r²SCAN": -19.1, "PBEsol": -18.5, "RPBE": -17.2}, "limiting saddle, in r²SCAN": {"moving atoms": [{"element": "Si", "off the straight line": 0.86, "neighbours": {"Ru": "1 at 2.45, 1 at 2.50, 1 at 2.52, 1 at 2.60, 1 at 2.62, 1 at 2.83, 1 at 3.09", "Si": "1 at 2.69, 1 at 2.71"}, "Bader charge": 0.4, "Bader volume": 13.6}, {"element": "Ru", "off the straight line": 0.11, "neighbours": {"Si": "2 at 2.45, 1 at 2.48, 1 at 2.68", "Ru": "1 at 2.65, 2 at 2.72, 1 at 2.78, 2 at 2.80, 1 at 2.83"}, "Bader charge": -0.29, "Bader volume": 15.8}], "structure": {"elements, in order": "Si31Ru63", "positions": [[-2.9416, -2.8834, 10.7032], [-3.7161, -2.9778, 8.1276], [-1.6538, -0.9765, 14.0731], [-1.0991, 1.0437, 10.3461], [-4.1975, 3.0112, 11.8414], [-3.7043, 1.0267, 8.1229], [-1.5783, -4.9554, 6.6952], [-1.0633, 0.9916, 2.9732], [-4.1091, -5.0359, 11.8649], [-3.6882, 0.9962, 15.522], [-1.6081, 2.9792, 6.7211], [-1.0585, 5.0238, 10.3645], [-4.2443, -0.9815, 4.4139], [-3.6926, 5.0173, 8.1419], [-1.5772, -1.0093, 6.6664], [-6.3182, 5.021, 10.3108], [-9.5237, -1.0072, 19.1887], [-9.0115, -2.9891, 15.5442], [-6.8522, -1.0068, 6.6534], [-6.295, 0.9877, 10.4317], [-9.5016, 3.0349, 11.7792], [-8.9857, 1.0071, 8.1223], [-6.8518, 3.04, 14.0719], [-6.3176, 1.0153, 17.7845], [-9.5075, -4.9957, 11.8153], [-8.9688, 1.0196, 15.5032], [-6.8358, -5.0414, 14.0925], [-6.4963, -2.9633, 10.2967], [-9.5307, -0.9835, 11.8154], [-8.9887, 5.0278, 15.5045], [-6.7339, -0.9558, 14.0323], [-5.1648, -1.0267, 9.6359], [-0.1589, 4.9983, 5.2081], [-2.5698, -1.0388, 9.0243], [-2.7451, -3.0231, 13.1899], [-1.6695, -0.9836, 11.5903], [-0.9035, -2.9766, 7.9491], [-4.3135, -1.0071, 14.199], [-5.1973, 2.9926, 9.5436], [-0.0838, 1.0386, 12.663], [-2.5829, 2.976, 8.9972], [-2.7085, 1.0429, 13.2225], [-3.5617, 0.906, 10.6752], [-1.7573, 3.0302, 11.5901], [-0.8807, 0.961, 7.9017], [-4.3989, 2.9944, 14.3385], [-5.1997, -4.9055, 9.6325], [-0.069, 1.0194, 5.2685], [-2.5764, -4.8752, 9.0345], [-2.7017, 1.012, 5.8329], [-3.5141, -6.9913, 10.5957], [-1.6766, 3.0361, 4.184], [-0.9098, -6.9512, 7.9027], [-4.404, 3.0409, 6.8922], [-5.183, -0.9926, 16.8606], [-0.095, -2.9966, 5.3198], [-2.5542, 7.004, 8.9681], [-2.7298, -2.9886, 5.8474], [-3.525, 5.0143, 10.6184], [-1.7683, -0.996, 4.1886], [-0.9036, 5.0072, 7.8264], [-4.4011, -0.9734, 6.9544], [-10.5011, -1.0285, 16.9453], [-5.3642, 5.0172, 12.6588], [-7.8238, -0.9834, 16.3191], [-8.0139, 5.0239, 13.213], [-8.7473, -2.9856, 18.0029], [-7.0224, 7.0152, 11.5505], [-6.1189, -2.9994, 15.223], [-9.7099, 7.0344, 14.2867], [-10.4953, -4.947, 16.9287], [-5.3078, 0.993, 12.6738], [-7.835, 3.0194, 8.9668], [-7.9553, 1.0278, 13.2318], [-8.7762, 1.0191, 10.6036], [-7.0263, 3.0198, 11.5798], [-6.1505, 0.9635, 7.9356], [-9.6759, 3.0151, 14.2884], [-10.4682, 3.0172, 16.9069], [-5.3528, 1.0073, 5.2934], [-7.8461, 3.0352, 16.3676], [-7.9821, -7.0164, 13.2234], [-8.7869, 1.0035, 17.9975], [-7.0785, -5.0046, 11.6119], [-6.1312, 1.0692, 15.3345], [-9.6535, -4.9992, 14.2964], [-10.4607, -0.9879, 9.5076], [-5.2417, -2.9686, 12.3419], [-7.8367, -1.0086, 8.9565], [-7.9363, -2.9952, 13.2329], [-8.8641, -2.9872, 10.6203], [-7.094, -0.9837, 11.6001], [-6.1417, -2.9901, 7.8757], [-9.6546, -0.9834, 14.28]]}}}, "along c": {"the hops in one period of r²SCAN's route, each in some orientation and sense": [11, 2, 3, 6, 9, 11, 2, 3, 6, 9], "limiting hop": {"r²SCAN": 11, "PBEsol": 11, "RPBE": 11}, "energies and rates": "the same as along a", "log10 of the defect's own diffusion coefficient at 300 °C, in cm²/s": {"r²SCAN": -19.8, "PBEsol": -19.1, "RPBE": -17.6}}}, "for reference, copper's vacancy, calculated alike": {"migration barrier, eV": {"r²SCAN": 0.81, "PBEsol": 0.82, "RPBE": 0.69}, "activation energy, with its formation, eV": {"r²SCAN": 1.96, "PBEsol": 2.07, "RPBE": 1.68}}, "doubts": ["Some of these results are doubtful; see the notes after them."], "notes_on_the_results": {"doubts": ["The potential's search left paths untried or unsettled that might be lower.", "The search found other magnetic states, lower by up to 0.07 eV in r²SCAN. Their energies are used, but their structures weren't relaxed again. r²SCAN tends to overstate metals' magnetism."]}, "run_times": ["r²SCAN relaxation of the crystal, and its stresses in each functional, in our DFT code (12 atoms): 157 s on 16 vCPUs (AMD EPYC).", "r²SCAN relaxation in our DFT code (96 atoms): 36 s on 16 vCPUs (AMD EPYC).", "r²SCAN single point, with a search for lower electronic states, in our DFT code (96 atoms): 436 s on 16 vCPUs (AMD EPYC).", "PBEsol single point, with a search for lower electronic states, in our DFT code (96 atoms): 213 s on 16 vCPUs (AMD EPYC).", "RPBE single point, with a search for lower electronic states, in our DFT code (96 atoms): 205 s on 16 vCPUs (AMD EPYC).", "r²SCAN vibrations in our DFT code, 6 runs (94 to 96 atoms): 33 to 1,063 s each on one H200.", "search for forms and paths on a learned potential (94 atoms): 7,942 s on 16 vCPUs (AMD EPYC).", "r²SCAN single points on proposed structures in our DFT code, 9 runs (94 atoms): 16 to 24 s each on one H200.", "r²SCAN relaxation in our DFT code, 11 runs (94 atoms): 11 to 17 s each on one H200.", "r²SCAN climbing-image elastic band in our DFT code, 14 runs (94 atoms): 31 to 72 s each on one H200.", "r²SCAN single point, with a search for lower electronic states, in our DFT code, 20 runs (94 atoms): 24 to 40 s each on one H200.", "PBEsol single point, with a search for lower electronic states, in our DFT code, 20 runs (94 atoms): 13 to 25 s each on one H200.", "RPBE single point, with a search for lower electronic states, in our DFT code, 20 runs (94 atoms): 15 to 32 s each on one H200."]}